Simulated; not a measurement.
{"formula": "SrGaSbO", "space_group": "P6_3mc", "property": "lattice thermal conductivity", "of": {"temperature_K": 300}, "method": {"name": "the phonons' Boltzmann equation with three-phonon, four-phonon and isotope scattering, and wave-like tunnelling between branches, on forces from r²SCAN", "program": "The DFT code, phono3py 4.13 and FourPhonon 1.3, with our own scripts for the force constants", "known_error": "In our test of r²SCAN near 300 K on 44 crystals that are bonded in three dimensions, it lay typically 13% above single crystals' measured values and 50% above polycrystals', and one in ten was off by a factor of 2."}, "notes": ["The crystal is taken as perfectly ordered, and any mixing of its elements on one kind of site, as in a solid solution, would usually lower the conductivity, and greatly if their masses differ widely.", "The conductivity is a mean over directions, for the perfect lattice as it is at 0 K, whether or not that survives to this temperature.", "The force constants were fitted to the forces in 108 randomly displaced supercells, with Born charges found by perturbation theory with r²SCAN.", "The strongest bonds set the cubic forces' share, which says little of a loosely held atom.", "The carriers' medians are weighted by the heat that each mode carries, and that of the free path needn't be the product of the other two. These medians follow whichever modes still carry the heat, so more scattering can raise them.", "The carriers' speed along a direction is only its part that way, and the figures that name no direction are of the mean.", "Branches are counted from the lowest at each wavevector.", "The phonons' mesh has 1,445 wavevectors, and a listed mode's share of the heat is that of all its equivalent wavevectors together. The modes nearest Γ also stand for the longer waves that the mesh misses, so their shares, and those of the lowest frequencies, depend on the mesh.", "Tunnelling between branches is in the conductivity, and is left out of the shares of the heat and of the medians.", "The grains' walls are taken to scatter every phonon. The values by axis within one grain include tunnelling.", "Wavevectors q are in the reciprocal axes of the conventional cell.", "The values leave out spin–orbit coupling.", "The remaining notes are on the crystal's structure and ground state.", "The gap in r²SCAN is typically 20 to 30% too narrow, by our tests.", "With spin–orbit coupling a gap in r²SCAN is usually too narrow, so it needn't be nearer the real one than the gap without."], "caution": "Some of these results are doubtful; see the notes after them.", "structure": {"cell": {"a": 4.216, "c": 12.336}, "sites": [["Sr", "2b", "1/3", "2/3", 0], ["Ga", "2a", 0, 0, 0.2012], ["Sb", "2b", "1/3", "2/3", 0.2857], ["O", "2a", 0, 0, 0.0501]], "relaxed_in": "r²SCAN", "starting_structure": "a guess, made by putting other elements into another crystal's structure, and relaxing or resizing it with learned potentials"}, "values": {"conductivity_W_per_m_K": 6.8, "conductivity_by_axis_W_per_m_K": {"a": 8.6, "b": 8.6, "c": 3.1}, "isotopically_pure_conductivity_W_per_m_K": 6.8, "conductivity_in_100_nm_grains_W_per_m_K": 4.3, "conductivity_by_axis_within_one_100_nm_grain_W_per_m_K": {"a": 5.4, "b": 5.4, "c": 2.1}, "frequency_below_which_heat_is_carried_in_100_nm_grains_cm-1": {"50%": 65, "90%": 120}, "percent_of_heat_by_the_lowest_three_branches_in_100_nm_grains": 53, "lattice_thermal_diffusivity_mm2_per_s": 4.3, "isochoric_heat_capacity_MJ_per_m3_K": 1.59, "heat_carriers": {"median_free_path_nm": 32, "median_speed_km_per_s": 2.0, "median_lifetime_ps": 16, "percent_of_heat_capacity_that_carries_half_the_heat": 3.0}, "heat_carriers_along_the_best_direction": {"median_speed_km_per_s": 1.6, "median_lifetime_ps": 16, "percent_of_heat_capacity_that_carries_half_the_heat": 1.9}, "heat_carriers_along_the_worst_direction": {"median_speed_km_per_s": 1.4, "median_lifetime_ps": 16, "percent_of_heat_capacity_that_carries_half_the_heat": 0.87}, "frequency_below_which_heat_is_carried_cm-1": {"50%": 54, "90%": 107}, "percent_of_heat_by_frequency_cm-1": {"0 to 20": 11, "20 to 40": 23, "40 to 60": 23, "60 to 80": 22, "80 to 100": 9, "100 to 120": 6, "120 to 140": 3, "over 140": 4}, "percent_of_heat_by_branch": {"1": 19, "2": 24, "3": 21, "4": 8, "5": 7, "6": 5, "7 to 24": 15}, "modes_that_carry_the_most_heat": [{"branch": 3, "at": "q = (1/17, 0, 0)", "equivalent_wavevectors": 6, "frequency_cm-1": 25, "speed_km_per_s": 4.5, "lifetime_ps": 150, "percent_of_heat": 7.2}, {"branch": 2, "at": "q = (1/17, 0, 0)", "equivalent_wavevectors": 6, "frequency_cm-1": 14, "speed_km_per_s": 2.5, "lifetime_ps": 380, "percent_of_heat": 5.4}, {"branch": 3, "at": "q = (1/17, 0, 1/5)", "equivalent_wavevectors": 12, "frequency_cm-1": 31, "speed_km_per_s": 4.1, "lifetime_ps": 35, "percent_of_heat": 2.5}, {"branch": 2, "at": "q = (1/17, 0, 1/5)", "equivalent_wavevectors": 12, "frequency_cm-1": 19, "speed_km_per_s": 2.5, "lifetime_ps": 74, "percent_of_heat": 1.9}, {"branch": 3, "at": "q = (1/17, 1/17, 0)", "equivalent_wavevectors": 6, "frequency_cm-1": 42, "speed_km_per_s": 4.1, "lifetime_ps": 55, "percent_of_heat": 1.7}, {"branch": 1, "at": "q = (1/17, 0, 1/5)", "equivalent_wavevectors": 12, "frequency_cm-1": 18, "speed_km_per_s": 2.3, "lifetime_ps": 72, "percent_of_heat": 1.6}, {"branch": 5, "at": "q = (2/17, 1/17, 1/5)", "equivalent_wavevectors": 24, "frequency_cm-1": 64, "speed_km_per_s": 3.6, "lifetime_ps": 14, "percent_of_heat": 1.1}, {"branch": 2, "at": "q = (1/17, 1/17, 0)", "equivalent_wavevectors": 6, "frequency_cm-1": 24, "speed_km_per_s": 2.5, "lifetime_ps": 98, "percent_of_heat": 1.1}], "heat_capacity_weighted_anharmonic_linewidth_percent_of_frequency": 1.4, "cubic_forces_at_classical_thermal_displacements_percent_of_harmonic": 20, "four_phonon_percent_of_heat_carrying_phonons_scattering": 9, "tunnelling_percent_of_conductivity": 1}, "ground_state": {"method": "r²SCAN", "program": "dft", "energy_above_hull_meV_per_atom": 7, "magnetic_order": "none"}, "notes_on_the_results": {"notes": ["The conductivity would be 11% higher without four-phonon scattering, and 5% lower in the relaxation-time approximation.", "Our own correction for the longest sound waves, which phono3py's mesh samples poorly, gives 9% of the conductivity.", "By the fitted force constants, the lowest optical mode at Γ is 44 cm⁻¹, moving the atoms mostly perpendicular to c, with 46% of its kinetic energy on Sb, 27% on Ga and 23% on Sr; and the lowest mode of the waves that double the cell, at A, is 28 cm⁻¹, moving the atoms mostly perpendicular to c, with 43% of its kinetic energy on Sb, 28% on Sr and 24% on Ga. Under 40 cm⁻¹ the fit can be off by tens of cm⁻¹, and can hide a weak instability. A mode can be low because its atoms are heavy, so these shares needn't show which atom is held most loosely.", "A separate calculation of its harmonic spectrum, by frozen waves, found no imaginary mode at its own wavevectors.", "The remaining notes are on the crystal's structure and ground state.", "The crystal lies 7 meV per atom above another structure of this formula, one from our own calculations in space group R3m."]}, "run_times": {"this_property": ["Drawing of randomly displaced supercells: 1 s on 4 vCPUs (AMD EPYC).", "r²SCAN single point, 84 runs: from 9 s (40 atoms, 8 k-points) to 21 s (40 atoms, 24 k-points) on 16 vCPUs (AMD EPYC), summing to 16 min.", "r²SCAN single point, 28 runs: from 18 s to 35 s (both of those: 32 atoms, 2×2×2 k-mesh) on 4 vCPUs (AMD EPYC), summing to 11 min.", "r²SCAN DFPT permittivity and Born charges with their ground state (8 atoms, 147 k-points, 720-point k-mesh for the density and further k-points of its own for the field's response): 62 s on 16 vCPUs (AMD EPYC).", "phono3py and FourPhonon, phonon Boltzmann transport with three-phonon scattering and randomly sampled four-phonon processes, after a fit of force constants to given forces (8 atoms, 1,445 three-phonon q-points): 2.5 min on 16 vCPUs (AMD EPYC).", "Together these used 6.1 vCPU-hours."]}}